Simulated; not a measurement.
{"material": "P2₁/c GeS₂(001) on Pnma YF₃(101)", "family": "junctions of semiconductors and insulators", "design": {"substrate": "YF3", "film": "GeS2", "fit": 1}, "method": "One abrupt interface between two stoichiometric slabs in vacuum, at 0 K, with the film strained to the substrate. Indices are on the axes of each space group's standard setting. Each crystal was relaxed beforehand in r²SCAN+rVV10 in VASP. The learned potential PET-MAD ranked its faces and endings, and with D3 chose the arrangement, and but for magnetic metals and some other magnets set the film's thinning and inner displacements and each slab's far face, which DFT holds as they are. r²SCAN+rVV10 in our DFT code (PAW, 480 eV, dipole correction) relaxed up to 6 Å on each side of the interface, and the same atoms of each slab alone, for up to three pairs of endings. The values are those of the pair with the highest work of separation less the cost of its two cuts, which is the potential's less what the bare slabs gain in DFT. Band edges are those of the unstrained bulk crystals in HSE06, plus any spin–orbit shift from r²SCAN in VASP, lined up by the atoms' potentials in each slab's middle, and followed to the interface along any field there.", "check_against_measurements": {"summary": "The valence offsets were compared with published measurements on 103 pairs, whatever face was measured, and the conduction offsets on 40, many of them derived from measured gaps. They were 0.91 and 0.93 eV off (root mean square). Half of the valence offsets were within 0.38 eV, but 19 missed by over 1 eV, and the worst by 3.9 eV. Sorted afterwards, those with a face that is said to be made neutral by a partly filled plane, or with a warning of a field, did no better than predicting no change, and those with a gap of over 6 eV were about 1.2 eV off. The work and the dipole are unchecked. About a fifth of the library was added after this comparison: most of its magnets, ordered alloys and semimetals, every crystal of over 24 atoms, and those with Pr, Nd or a noble gas.", "properties": {"valence offset": {"bar": "missed, with a mean error in a change of 0.92 eV, against a bar of 0.35 and 1.76 for predicting no change", "least_change_taken_as_resolved": "0.95 eV"}, "conduction offset": {"bar": "missed, with a mean error in a change of 0.70 eV, against a bar of 0.35 and 1.42 for predicting no change", "least_change_taken_as_resolved": "0.95 eV"}}}, "warnings": ["Only those faces of GeS₂ that have small cells were tried, so it may have one of lower energy.", "Nothing tests how far the two crystals would react in time, or whether this interface could be grown. Other faces, endings or oxygen contents can give very different values."], "caution": "Some of these results are doubtful; see the notes after them.", "substrate": {"formula": "YF3", "space_group": "Pnma", "lattice_lengths_A": [6.37, 6.835, 4.34], "face": "(101)", "cells_in_the_ending": 1, "outer_planes_before_relaxing": "F, F at 0.6 Å, F₂ at 1.0 Å, Y at 1.3 Å (the cut goes through a plane of F₂, and leaves it partly filled, with F)", "on_the_relaxed_bare_face": "each element's outermost atom lies at a depth of 0.0 Å for F and 1.3 Å for Y", "hse06_gap_eV": 10.31, "r2scan_rvv10_gap_without_spin_orbit_coupling_eV": 8.72, "spin_orbit_coupling_included": true, "bare_ionisation_energy_eV": 10.91, "bare_electron_affinity_eV": 0.6}, "film": {"formula": "GeS2", "space_group": "P2_1/c", "lattice_lengths_A": [6.717, 16.117, 11.461], "face": "(001)", "cells_in_the_ending": 1, "outer_planes_before_relaxing": "S₅, S at 0.5 Å, Ge₄S₂ at 1.3 Å, Ge₄S₂ at 2.2 Å", "on_the_relaxed_bare_face": "each element's outermost atom lies at a depth of 0.0 Å for S and 1.2 Å for Ge", "note": "The lattice lengths are the unstrained crystal's, and the bare levels the strained film's.", "hse06_gap_eV": 3.46, "r2scan_rvv10_gap_without_spin_orbit_coupling_eV": 2.72, "spin_orbit_coupling_included": true, "bare_ionisation_energy_eV": 7.08, "bare_electron_affinity_eV": 3.62}, "fit": "1 cell of GeS₂(001) on 2 of YF₃(101), with [100] along [010], in 105.4 Å² and 288 atoms; the film is strained by +1.8% and −4.4% in the plane and +1.0% along its normal", "values": {"valence_offset_eV": 3.61, "conduction_offset_eV": -3.24, "work_of_separation_J_per_m2": 0.25, "shortest_distance_across_A": 2.76, "interface_dipole_eV": -0.22, "alignment": "straddling (type I), with the lower conduction edge in GeS₂ and the higher valence edge in GeS₂"}, "standard_errors": {}, "definitions": {"valence_offset_eV": "The film's valence edge less the substrate's.", "conduction_offset_eV": "The film's conduction edge less the substrate's.", "work_of_separation_J_per_m2": "The energy to part the interface into two relaxed slabs, with the film still strained.", "shortest_distance_across_A": "The shortest distance between an atom of the substrate and one of the film.", "interface_dipole_eV": "How far joining raises the film's levels against the substrate's, from where a common vacuum level puts them."}, "search": ["the learned potential PET-MAD, with D3's dispersion, relaxed 32 placings, and has a work of separation of 0.25 J/m² for this one", "YF₃ ends, before relaxing and in one cell of its face, in F, F at 0.6 Å, F₂ at 1.0 Å, Y at 1.3 Å (the cut goes through a plane of F₂, and leaves it partly filled, with F)", "GeS₂ ends, before relaxing and in one cell of its face, in S₅, S at 0.5 Å, Ge₄S₂ at 1.3 Å, Ge₄S₂ at 2.2 Å"], "other_endings": [], "bonding": "shortest distance across 2.76 Å (S–F, the film's atom first); contacts within 1.17 times their covalent radii and 0.7 Å of both atoms' shortest: S–Y 0.9 per nm² at 3.22 Å", "structure": {"cell_A": [[6.835, 0.0, 0.0], [0.0, 15.415, 0.0], [0.0, 0.0, 57.6]], "symbols": "F F F F Y Y F F F F Y Y F F F F F F F F Y Y F F F F Y Y F F F F F F F F Y Y F F F F Y Y F F F F F F F F Y Y F F F F Y Y F F F F F F F F Y Y F F F F Y Y F F F F F F F F Y Y F F F F Y Y F F F F F F F F Y Y F F F F Y Y F F F F F F F F Y Y F F F F Y Y F F F F F F F F Y Y F F F F Y Y F F F F F F F F Y Y F F F F Y Y F F F F F F F F Y Y F F F F Y Y F F F F F F F F Y Y F F F F Y Y F F F F S S S S S S S Ge S Ge Ge Ge Ge Ge Ge S Ge S S S S S S S S S S S S S S Ge S Ge Ge Ge Ge Ge Ge S Ge S S S S S S S S S S S S S S Ge S Ge Ge Ge Ge Ge Ge S Ge S S S S S S S S S S S S S S Ge S Ge Ge Ge Ge Ge Ge S Ge S S S S S S S", "substrate_atoms": 192, "positions_from_the_learned_potential_A": [[1.71, 5.77, 6.67], [1.71, 2.04, 7.21], [3.79, 0.32, 7.44], [6.47, 0.32, 7.44], [1.71, 4.05, 8.01], [1.71, 7.63, 8.11], [3.89, 3.42, 8.23], [6.36, 3.42, 8.23], [3.09, 5.75, 8.79], [0.33, 5.75, 8.79], [5.13, 1.41, 8.78], [5.13, 4.99, 9.41], [2.98, 1.25, 9.62], [0.44, 1.25, 9.62], [5.13, 7.21, 10.02], [1.71, 3.67, 10.2], [5.13, 2.98, 10.57], [1.71, 7.03, 10.9], [3.86, 5.31, 11.24], [6.39, 5.31, 11.24], [1.71, 1.48, 11.5], [1.71, 5.08, 12.01], [3.86, 0.91, 12.05], [6.39, 0.91, 12.05], [2.99, 3.23, 12.41], [0.43, 3.23, 12.41], [5.13, 6.76, 12.48], [5.13, 2.6, 12.93], [2.99, 6.51, 13.26], [0.43, 6.51, 13.26], [5.13, 4.8, 13.65], [1.71, 1.16, 13.8], [5.13, 0.53, 14.26], [1.71, 4.6, 14.41], [3.85, 2.89, 14.81], [6.4, 2.89, 14.81], [1.71, 6.79, 15.13], [1.71, 2.63, 15.58], [3.85, 6.17, 15.65], [6.4, 6.17, 15.65], [2.99, 0.78, 16.0], [0.43, 0.78, 16.0], [5.13, 4.32, 16.07], [5.13, 0.16, 16.52], [2.99, 4.06, 16.84], [0.43, 4.06, 16.84], [5.13, 2.35, 17.24], [1.71, 6.43, 17.39], [5.13, 5.79, 17.85], [1.71, 2.16, 18.0], [3.85, 0.45, 18.39], [6.4, 0.45, 18.39], [1.71, 4.35, 18.72], [1.71, 0.19, 19.17], [3.85, 3.72, 19.24], [6.4, 3.72, 19.24], [2.99, 6.05, 19.58], [0.43, 6.05, 19.58], [5.13, 1.88, 19.66], [5.13, 5.42, 20.11], [2.99, 1.62, 20.43], [0.43, 1.62, 20.43], [5.13, 7.62, 20.82], [1.71, 3.98, 20.97], [5.13, 3.35, 21.43], [1.71, 7.42, 21.58], [3.85, 5.71, 21.98], [6.4, 5.71, 21.98], [1.71, 1.91, 22.3], [1.71, 5.45, 22.75], [3.85, 1.31, 22.86], [6.41, 1.31, 22.86], [2.97, 3.61, 23.19], [0.45, 3.61, 23.19], [5.13, 7.14, 23.23], [5.13, 3.04, 23.75], [2.98, 6.9, 24.0], [0.45, 6.9, 24.0], [5.13, 5.2, 24.35], [1.71, 1.54, 24.68], [5.14, 0.85, 25.07], [1.72, 5.01, 25.24], [3.86, 3.27, 25.62], [6.41, 3.3, 25.63], [1.72, 7.22, 25.84], [1.71, 3.1, 26.47], [3.77, 6.46, 26.46], [6.52, 6.45, 26.47], [2.94, 1.1, 27.02], [0.47, 1.12, 27.0], [5.14, 4.6, 27.14], [5.12, 0.49, 27.27], [3.05, 4.24, 27.79], [0.39, 4.19, 27.85], [5.11, 2.52, 27.98], [5.15, 6.41, 28.59], [1.71, 13.48, 6.67], [1.71, 9.75, 7.21], [3.79, 8.03, 7.44], [6.47, 8.03, 7.44], [1.71, 11.75, 8.01], [1.71, 15.34, 8.11], [3.89, 11.12, 8.23], [6.36, 11.12, 8.23], [3.09, 13.46, 8.79], [0.33, 13.46, 8.79], [5.13, 9.12, 8.78], [5.13, 12.7, 9.41], [2.98, 8.95, 9.62], [0.44, 8.95, 9.62], [5.13, 14.92, 10.02], [1.71, 11.38, 10.2], [5.13, 10.68, 10.57], [1.71, 14.74, 10.9], [3.86, 13.02, 11.24], [6.39, 13.02, 11.24], [1.71, 9.19, 11.5], [1.71, 12.79, 12.01], [3.86, 8.62, 12.05], [6.39, 8.62, 12.05], [2.99, 10.94, 12.41], [0.43, 10.94, 12.41], [5.13, 14.47, 12.48], [5.13, 10.31, 12.93], [2.99, 14.21, 13.26], [0.43, 14.21, 13.26], [5.13, 12.5, 13.65], [1.71, 8.87, 13.8], [5.13, 8.23, 14.26], [1.71, 12.31, 14.41], [3.85, 10.6, 14.81], [6.4, 10.6, 14.81], [1.71, 14.5, 15.13], [1.71, 10.34, 15.58], [3.85, 13.88, 15.65], [6.4, 13.88, 15.65], [2.99, 8.49, 16.0], [0.43, 8.49, 16.0], [5.13, 12.03, 16.07], [5.13, 7.87, 16.52], [2.99, 11.77, 16.84], [0.43, 11.77, 16.84], [5.13, 10.06, 17.24], [1.71, 14.13, 17.39], [5.13, 13.5, 17.85], [1.71, 9.87, 18.0], [3.85, 8.15, 18.39], [6.4, 8.15, 18.39], [1.71, 12.06, 18.72], [1.71, 7.9, 19.17], [3.85, 11.43, 19.24], [6.4, 11.43, 19.24], [2.99, 13.76, 19.58], [0.43, 13.76, 19.58], [5.13, 9.58, 19.66], [5.13, 13.13, 20.11], [2.99, 9.33, 20.43], [0.43, 9.33, 20.43], [5.13, 15.32, 20.82], [1.71, 11.69, 20.97], [5.13, 11.05, 21.43], [1.71, 15.13, 21.58], [3.85, 13.42, 21.98], [6.4, 13.42, 21.98], [1.71, 9.61, 22.3], [1.7, 13.16, 22.74], [3.85, 9.01, 22.85], [6.41, 9.01, 22.85], [2.97, 11.32, 23.17], [0.44, 11.31, 23.17], [5.12, 14.86, 23.23], [5.13, 10.74, 23.72], [2.96, 14.63, 23.98], [0.43, 14.61, 24.0], [5.13, 12.91, 24.37], [1.71, 9.23, 24.65], [5.13, 8.52, 25.06], [1.7, 12.72, 25.21], [3.84, 10.97, 25.57], [6.4, 10.96, 25.57], [1.7, 14.94, 25.83], [1.7, 10.8, 26.43], [3.75, 14.21, 26.38], [6.51, 14.2, 26.5], [2.95, 8.8, 26.98], [0.48, 8.81, 26.98], [5.11, 12.29, 27.04], [5.14, 8.15, 27.25], [3.04, 11.91, 27.76], [0.36, 11.9, 27.75], [5.11, 10.2, 27.9], [4.96, 14.07, 28.49], [1.09, 14.84, 50.93], [4.48, 14.72, 50.92], [5.82, 2.59, 50.84], [2.41, 11.67, 50.72], [5.29, 6.13, 50.75], [1.86, 8.15, 50.7], [1.73, 4.73, 49.83], [6.37, 4.45, 49.77], [5.15, 9.51, 49.74], [6.21, 14.48, 49.55], [2.95, 9.8, 49.68], [2.78, 15.13, 49.51], [5.21, 7.44, 48.98], [5.02, 2.1, 48.81], [1.77, 6.77, 48.98], [2.83, 1.77, 48.71], [1.61, 12.15, 48.69], [6.25, 12.46, 48.63], [6.15, 0.45, 47.85], [2.7, 13.83, 47.72], [5.55, 3.96, 47.74], [2.14, 10.28, 47.64], [3.5, 7.03, 47.6], [0.07, 7.15, 47.58], [1.07, 1.63, 45.18], [4.45, 1.69, 45.17], [5.79, 13.78, 45.09], [2.42, 4.78, 44.92], [5.21, 10.28, 44.91], [1.77, 8.26, 44.76], [1.68, 11.66, 44.0], [6.31, 11.96, 43.95], [5.11, 6.93, 43.87], [6.18, 1.95, 43.8], [2.92, 6.62, 43.8], [2.75, 1.29, 43.76], [5.14, 9.0, 43.11], [4.97, 14.32, 43.07], [1.71, 9.66, 43.06], [2.77, 14.63, 43.01], [1.58, 4.24, 42.91], [6.22, 3.95, 42.85], [6.12, 0.54, 42.1], [2.68, 2.56, 41.96], [5.47, 12.49, 41.94], [2.11, 6.07, 41.78], [3.45, 9.4, 41.7], [6.82, 9.33, 41.68], [0.98, 14.66, 39.4], [4.36, 14.59, 39.38], [5.7, 2.5, 39.29], [2.33, 11.5, 39.13], [5.12, 6.01, 39.12], [1.68, 8.03, 38.97], [1.58, 4.63, 38.22], [6.22, 4.32, 38.16], [5.03, 9.35, 38.06], [6.09, 14.33, 38.01], [2.83, 9.67, 38.01], [2.66, 14.99, 37.97], [5.05, 7.28, 37.31], [4.88, 1.96, 37.28], [1.62, 6.62, 37.28], [2.68, 1.65, 37.21], [1.49, 12.04, 37.12], [6.12, 12.33, 37.08], [6.03, 0.32, 36.31], [2.59, 13.72, 36.17], [5.38, 3.79, 36.15], [2.01, 10.21, 35.99], [3.35, 6.88, 35.91], [6.73, 6.95, 35.89], [0.93, 1.47, 33.35], [4.32, 1.6, 33.31], [5.56, 13.81, 33.43], [2.2, 4.62, 33.17], [5.15, 10.15, 33.53], [1.66, 8.12, 33.29], [1.55, 11.6, 32.61], [6.18, 11.88, 32.56], [4.96, 6.81, 32.39], [6.07, 1.88, 31.97], [2.77, 6.52, 32.21], [2.61, 1.19, 31.92], [5.04, 8.91, 31.7], [4.88, 14.19, 31.31], [1.62, 9.59, 31.68], [2.72, 14.57, 31.05], [1.43, 4.22, 31.09], [6.07, 3.89, 31.05], [6.11, 0.38, 30.33], [2.53, 2.53, 30.16], [5.44, 12.23, 30.49], [1.99, 6.14, 30.14], [3.35, 9.41, 30.31], [6.74, 9.24, 30.29]], "relaxed_positions_A": [[1.71, 5.77, 6.67], [1.71, 2.04, 7.21], [3.79, 0.32, 7.44], [6.47, 0.32, 7.44], [1.71, 4.05, 8.01], [1.71, 7.63, 8.11], [3.89, 3.42, 8.23], [6.36, 3.42, 8.23], [3.09, 5.75, 8.79], [0.33, 5.75, 8.79], [5.13, 1.41, 8.78], [5.13, 4.99, 9.41], [2.98, 1.25, 9.62], [0.44, 1.25, 9.62], [5.13, 7.21, 10.02], [1.71, 3.67, 10.2], [5.13, 2.98, 10.57], [1.71, 7.03, 10.9], [3.86, 5.31, 11.24], [6.39, 5.31, 11.24], [1.71, 1.48, 11.5], [1.71, 5.08, 12.01], [3.86, 0.91, 12.05], [6.39, 0.91, 12.05], [2.99, 3.23, 12.41], [0.43, 3.23, 12.41], [5.13, 6.76, 12.48], [5.13, 2.6, 12.93], [2.99, 6.51, 13.26], [0.43, 6.51, 13.26], [5.13, 4.8, 13.65], [1.71, 1.16, 13.8], [5.13, 0.53, 14.26], [1.71, 4.6, 14.41], [3.85, 2.89, 14.81], [6.4, 2.89, 14.81], [1.71, 6.79, 15.13], [1.71, 2.63, 15.58], [3.85, 6.17, 15.65], [6.4, 6.17, 15.65], [2.99, 0.78, 16.0], [0.43, 0.78, 16.0], [5.13, 4.32, 16.07], [5.13, 0.16, 16.52], [2.99, 4.06, 16.84], [0.43, 4.06, 16.84], [5.13, 2.35, 17.24], [1.71, 6.43, 17.39], [5.13, 5.79, 17.85], [1.71, 2.16, 18.0], [3.85, 0.45, 18.39], [6.4, 0.45, 18.39], [1.71, 4.35, 18.72], [1.71, 0.19, 19.17], [3.85, 3.72, 19.24], [6.4, 3.72, 19.24], [2.99, 6.05, 19.58], [0.43, 6.05, 19.58], [5.13, 1.88, 19.66], [5.13, 5.42, 20.11], [2.99, 1.62, 20.43], [0.43, 1.62, 20.43], [5.13, 7.62, 20.82], [1.71, 3.98, 20.97], [5.13, 3.35, 21.43], [1.71, 7.42, 21.58], [3.85, 5.71, 21.98], [6.4, 5.71, 21.98], [1.71, 1.91, 22.3], [1.71, 5.44, 22.75], [3.85, 1.31, 22.86], [6.41, 1.3, 22.86], [2.97, 3.61, 23.19], [0.45, 3.61, 23.19], [5.13, 7.13, 23.22], [5.13, 3.03, 23.75], [2.98, 6.9, 24.0], [0.45, 6.9, 24.0], [5.13, 5.2, 24.35], [1.71, 1.54, 24.66], [5.14, 0.85, 25.06], [1.72, 5.0, 25.23], [3.86, 3.26, 25.6], [6.41, 3.29, 25.61], [1.72, 7.22, 25.83], [1.71, 3.1, 26.46], [3.76, 6.47, 26.45], [6.53, 6.45, 26.46], [2.95, 1.11, 27.0], [0.47, 1.13, 26.99], [5.14, 4.6, 27.12], [5.12, 0.48, 27.26], [3.05, 4.24, 27.77], [0.39, 4.19, 27.83], [5.11, 2.52, 27.95], [5.15, 6.41, 28.56], [1.71, 13.48, 6.67], [1.71, 9.75, 7.21], [3.79, 8.03, 7.44], [6.47, 8.03, 7.44], [1.71, 11.75, 8.01], [1.71, 15.34, 8.11], [3.89, 11.12, 8.23], [6.36, 11.12, 8.23], [3.09, 13.46, 8.79], [0.33, 13.46, 8.79], [5.13, 9.12, 8.78], [5.13, 12.7, 9.41], [2.98, 8.95, 9.62], [0.44, 8.95, 9.62], [5.13, 14.92, 10.02], [1.71, 11.38, 10.2], [5.13, 10.68, 10.57], [1.71, 14.74, 10.9], [3.86, 13.02, 11.24], [6.39, 13.02, 11.24], [1.71, 9.19, 11.5], [1.71, 12.79, 12.01], [3.86, 8.62, 12.05], [6.39, 8.62, 12.05], [2.99, 10.94, 12.41], [0.43, 10.94, 12.41], [5.13, 14.47, 12.48], [5.13, 10.31, 12.93], [2.99, 14.21, 13.26], [0.43, 14.21, 13.26], [5.13, 12.5, 13.65], [1.71, 8.87, 13.8], [5.13, 8.23, 14.26], [1.71, 12.31, 14.41], [3.85, 10.6, 14.81], [6.4, 10.6, 14.81], [1.71, 14.5, 15.13], [1.71, 10.34, 15.58], [3.85, 13.88, 15.65], [6.4, 13.88, 15.65], [2.99, 8.49, 16.0], [0.43, 8.49, 16.0], [5.13, 12.03, 16.07], [5.13, 7.87, 16.52], [2.99, 11.77, 16.84], [0.43, 11.77, 16.84], [5.13, 10.06, 17.24], [1.71, 14.13, 17.39], [5.13, 13.5, 17.85], [1.71, 9.87, 18.0], [3.85, 8.15, 18.39], [6.4, 8.15, 18.39], [1.71, 12.06, 18.72], [1.71, 7.9, 19.17], [3.85, 11.43, 19.24], [6.4, 11.43, 19.24], [2.99, 13.76, 19.58], [0.43, 13.76, 19.58], [5.13, 9.58, 19.66], [5.13, 13.13, 20.11], [2.99, 9.33, 20.43], [0.43, 9.33, 20.43], [5.13, 15.32, 20.82], [1.71, 11.69, 20.97], [5.13, 11.05, 21.43], [1.71, 15.13, 21.58], [3.85, 13.42, 21.98], [6.4, 13.42, 21.98], [1.71, 9.61, 22.3], [1.7, 13.15, 22.75], [3.85, 9.01, 22.85], [6.41, 9.0, 22.85], [2.97, 11.32, 23.17], [0.44, 11.31, 23.17], [5.12, 14.85, 23.23], [5.13, 10.73, 23.71], [2.96, 14.63, 23.97], [0.43, 14.61, 24.0], [5.13, 12.9, 24.38], [1.71, 9.23, 24.64], [5.13, 8.51, 25.05], [1.7, 12.72, 25.2], [3.84, 10.95, 25.55], [6.4, 10.94, 25.55], [1.71, 14.94, 25.82], [1.7, 10.8, 26.42], [3.75, 14.21, 26.36], [6.51, 14.2, 26.48], [2.95, 8.8, 26.97], [0.47, 8.81, 26.97], [5.11, 12.29, 27.0], [5.14, 8.15, 27.24], [3.04, 11.92, 27.72], [0.35, 11.91, 27.72], [5.11, 10.21, 27.86], [4.96, 14.06, 28.46], [1.1, 14.79, 50.9], [4.49, 14.68, 50.89], [5.83, 2.55, 50.81], [2.43, 11.63, 50.69], [5.3, 6.08, 50.72], [1.87, 8.11, 50.67], [1.74, 4.69, 49.8], [6.38, 4.4, 49.74], [5.16, 9.47, 49.71], [6.22, 14.43, 49.52], [2.96, 9.75, 49.65], [2.8, 15.08, 49.48], [5.22, 7.4, 48.95], [5.03, 2.06, 48.79], [1.79, 6.73, 48.95], [2.84, 1.73, 48.68], [1.63, 12.1, 48.66], [6.27, 12.42, 48.6], [6.16, 0.41, 47.82], [2.71, 13.79, 47.69], [5.57, 3.92, 47.71], [2.16, 10.23, 47.62], [3.51, 6.98, 47.57], [0.08, 7.1, 47.55], [1.08, 1.58, 45.15], [4.46, 1.64, 45.14], [5.8, 13.74, 45.06], [2.44, 4.73, 44.89], [5.23, 10.23, 44.88], [1.78, 8.21, 44.73], [1.69, 11.61, 43.97], [6.32, 11.91, 43.93], [5.13, 6.89, 43.84], [6.19, 1.9, 43.77], [2.93, 6.57, 43.77], [2.76, 1.24, 43.73], [5.16, 8.96, 43.08], [4.99, 14.28, 43.04], [1.72, 9.61, 43.03], [2.79, 14.58, 42.98], [1.6, 4.2, 42.88], [6.23, 3.9, 42.83], [6.13, 0.5, 42.07], [2.69, 2.52, 41.93], [5.48, 12.44, 41.91], [2.12, 6.02, 41.75], [3.46, 9.36, 41.67], [6.83, 9.29, 41.65], [0.99, 14.61, 39.37], [4.37, 14.55, 39.35], [5.71, 2.45, 39.27], [2.34, 11.46, 39.1], [5.13, 5.96, 39.09], [1.69, 7.98, 38.95], [1.6, 4.58, 38.19], [6.23, 4.28, 38.14], [5.04, 9.31, 38.03], [6.1, 14.29, 37.98], [2.84, 9.62, 37.98], [2.67, 14.95, 37.95], [5.06, 7.24, 37.28], [4.9, 1.91, 37.25], [1.63, 6.58, 37.25], [2.7, 1.6, 37.19], [1.5, 11.99, 37.09], [6.14, 12.29, 37.05], [6.04, 0.27, 36.29], [2.6, 13.67, 36.14], [5.4, 3.75, 36.13], [2.02, 10.16, 35.97], [3.36, 6.83, 35.88], [6.75, 6.9, 35.86], [0.94, 1.49, 33.36], [4.33, 1.59, 33.32], [5.56, 13.81, 33.42], [2.21, 4.61, 33.15], [5.14, 10.16, 33.53], [1.66, 8.11, 33.29], [1.55, 11.6, 32.64], [6.17, 11.88, 32.55], [4.96, 6.82, 32.38], [6.08, 1.87, 31.96], [2.77, 6.52, 32.19], [2.62, 1.2, 31.92], [5.04, 8.91, 31.7], [4.89, 14.18, 31.3], [1.62, 9.6, 31.68], [2.72, 14.57, 31.06], [1.43, 4.21, 31.09], [6.06, 3.88, 31.05], [6.11, 0.38, 30.32], [2.53, 2.52, 30.15], [5.46, 12.23, 30.48], [1.98, 6.13, 30.14], [3.35, 9.4, 30.3], [6.73, 9.26, 30.29]], "largest_force_eV_per_A": 0.03}, "notes_on_the_results": {"warnings": ["YF₃'s bare levels, and so the dipole, are those of its partly filled plane, and may be far from a real surface's. So may the line-up, where the crystals hardly bond."]}, "run_times": ["structure search with the learned potential PET-MAD and D3 (288 atoms): 1,243 s on 16 vCPUs (AMD EPYC).", "r²SCAN+rVV10 potentials and edges of a bulk crystal in our DFT code, 2 runs (16 to 48 atoms): 5 to 17 s each on 16 vCPUs (AMD EPYC).", "HSE06 band edges of a bulk crystal in our DFT code (16 atoms): 9 s on 16 vCPUs (Intel Xeon).", "HSE06 band edges of a bulk crystal in our DFT code (48 atoms): 70 s on 60 vCPUs (Intel Xeon).", "r²SCAN+rVV10 relaxation of a slab in our DFT code, 3 runs (96 to 288 atoms): 64 to 1,209 s each on 16 vCPUs (AMD EPYC, Intel Xeon).", "r²SCAN+rVV10 single point of a slab in our DFT code (288 atoms): 186 s on 60 vCPUs (AMD EPYC).", "r²SCAN+rVV10 single point of a slab in our DFT code, 2 runs (96 to 192 atoms): 47 to 258 s each on 16 vCPUs (AMD EPYC, Intel Xeon)."]}